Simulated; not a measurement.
{"material": "Cmcm TiSi₂(021) on Ia-3 Gd₂O₃(110)", "family": "metals on semiconductors and insulators", "design": {"substrate": "Gd2O3", "film": "TiSi2 Cmcm", "fit": 1}, "method": "One abrupt interface between two stoichiometric slabs in vacuum, at 0 K, with the film strained to the substrate. Indices are on the axes of each space group's standard setting. Each crystal was relaxed beforehand in r²SCAN+rVV10 in VASP. The learned potential PET-MAD ranked its faces and endings, and with D3 chose the arrangement, and but for magnetic metals and some other magnets set the film's thinning and inner displacements and each slab's far face, which DFT holds as they are. r²SCAN+rVV10 in our DFT code (PAW, 480 eV, dipole correction) relaxed up to 6 Å on each side of the interface, and the same atoms of each slab alone, for up to three pairs of endings. The values are those of the pair with the highest work of separation less the cost of its two cuts, which is the potential's less what the bare slabs gain in DFT. Band edges are those of the unstrained bulk crystals in HSE06, plus any spin–orbit shift from r²SCAN in VASP, lined up by the atoms' potentials in each slab's middle, and followed to the interface along any field there.", "check_against_measurements": {"summary": "The barriers were compared with published measurements on 249 pairs, whatever face was measured and with a pair's two barriers related by its measured gap, and were 0.45 eV off for electrons and 0.53 for holes (root mean square), with the largest misses on wide gaps. Their differences between two substrates under one metal beat predicting none, though for electrons only narrowly without the gaps of over 5 eV, but those between two metals on one substrate didn't: they were 0.44 eV off against 0.38, though 70% of those measured at 0.2 eV or more had the right sign. The works were compared with those of 62 pairs, mostly from liquid drops on ceramics or glass and then raised by 28% (the median by which the solid metals' calculated surface energies exceed their liquids' measured surface tensions), and were 0.76 J/m² too high on average, most of all on nitrides, SiC and diamond, and their differences were worse than predicting none (1.04 against 0.54 J/m²). The dipole is unchecked. Where two metals' barriers were calculated to differ by 0.65 eV or more, the measured difference was typically a third of that, so a ranking of metals is the calculation's, and may not hold in real contacts. The 25 electron barriers that were calculated at 0.6 eV or less, with 1.5 eV or more for holes, were 0.5 eV too low on average. About a fifth of the library was added after this comparison: most of its magnets, ordered alloys and semimetals, every crystal of over 24 atoms, and those with Pr, Nd or a noble gas. Eleven electron barriers with those metals, seven of them Cr's, were then 0.77 eV off, or 0.43 without Cr on BN, which was 2.2 eV too low. Three more were stopped unfinished.", "properties": {"electron barrier": {"bar": "missed, with an error in a change of substrate of 0.63 eV, against a bar of 0.40 and 1.31 for predicting no change", "least_change_taken_as_resolved": "0.65 eV"}, "hole barrier": {"bar": "missed, with an error in a change of substrate of 0.80 eV, against a bar of 0.40 and 1.71 for predicting no change", "least_change_taken_as_resolved": "0.8 eV"}}, "failed": {"a barrier's change between two metals on one substrate": "an error of 0.44 eV, against a bar of 0.40 and 0.38 for predicting no change", "work of separation": "an error in a change of 1.04 J/m², against a bar of 0.45 and 0.54 for predicting no change"}}, "known_limit": "Against measurements of liquid metals on crystals with a gap, this method's works of separation did worse than predicting no change. They are those of ideal, clean faces, and can be many times the measured ones, above all on diamond, SiC and nitrides. Where our DFT code holds a lanthanide's 4f shell in the core, it uses pslibrary's PAW files with an added f projector. That projector was set by agreement with VASP, so a repeat in VASP isn't wholly independent.", "warnings": ["The 4f electrons of Gd are held in the core, as for a trivalent atom, by pslibrary's PAW files with an added f projector that was set by agreement with VASP.", "Only those faces of Gd₂O₃ that have small cells were tried, so it may have one of lower energy.", "Nothing tests how far the two crystals would react in time, or whether this interface could be grown. Other faces, endings or oxygen contents can give very different values."], "substrate": {"formula": "Gd2O3", "space_group": "Ia-3", "lattice_lengths_A": [10.717, 10.717, 10.717], "face": "(110)", "cells_in_the_ending": 1, "outer_planes_before_relaxing": "GdO₃, Gd₃O₂ at 0.4 Å, O at 0.6 Å, Gd₃O₃ at 2.1 Å", "on_the_relaxed_bare_face": "each element's outermost atom lies at a depth of 0.0 Å for O and 0.2 Å for Gd", "hse06_gap_eV": 5.39, "r2scan_rvv10_gap_without_spin_orbit_coupling_eV": 4.34, "spin_orbit_coupling_included": true, "bare_ionisation_energy_eV": 5.9, "bare_electron_affinity_eV": 0.5}, "film": {"formula": "TiSi2", "space_group": "Cmcm", "lattice_lengths_A": [3.522, 13.501, 3.563], "face": "(021)", "cells_in_the_ending": 1, "outer_planes_before_relaxing": "Si, Si at 0.4 Å, Ti₂ at 1.2 Å, Si at 1.9 Å", "on_the_relaxed_bare_face": "each element's outermost atom lies at a depth of 0.0 Å for Si and 1.0 Å for Ti", "note": "The lattice lengths are the unstrained crystal's, and the bare levels the strained film's.", "bare_work_function_eV": 4.9}, "fit": "3 cells of TiSi₂(021) on 1 of Gd₂O₃(110), with [31-2] along [1-1-1], in 81.2 Å² and 172 atoms; the film is strained by +1.4% and −0.7% in the plane and −0.2% along its normal", "values": {"electron_barrier_eV": 1.36, "hole_barrier_eV": 4.03, "work_of_separation_J_per_m2": 1.44, "shortest_distance_across_A": 1.72, "interface_dipole_eV": 3.03}, "standard_errors": {"work_of_separation_J_per_m2": 0.01, "electron_barrier_eV": 0.04, "hole_barrier_eV": 0.04, "interface_dipole_eV": 0.06, "shortest_distance_across_A": 0.02}, "definitions": {"electron_barrier_eV": "The substrate's conduction edge less the Fermi level.", "hole_barrier_eV": "The Fermi level less the substrate's valence edge.", "work_of_separation_J_per_m2": "The energy to part the interface into two relaxed slabs, with the film still strained.", "shortest_distance_across_A": "The shortest distance between an atom of the substrate and one of the film.", "interface_dipole_eV": "How far joining raises the film's levels against the substrate's, from where a common vacuum level puts them.", "standard_errors": "Rough allowances for tied endings, a field in a slab, charge in r²SCAN's bands or a semimetal's gap on the k-mesh. They aren't statistical, and leave out the method's own error."}, "search": ["the learned potential PET-MAD, with D3's dispersion, relaxed 32 placings of 2 pairs of endings, and has a work of separation of 1.69 J/m² for this one", "Gd₂O₃ ends, before relaxing and in one cell of its face, in GdO₃, Gd₃O₂ at 0.4 Å, O at 0.6 Å, Gd₃O₃ at 2.1 Å", "TiSi₂ ends, before relaxing and in one cell of its face, in Si, Si at 0.4 Å, Ti₂ at 1.2 Å, Si at 1.9 Å", "the potential has no spin, and was given Y in place of Gd"], "other_endings": ["in the same DFT with Gd₂O₃ ending in Gd₃O₃, GdO₃ at 0.4 Å, GdO₃ at 1.9 Å, Gd₃O₂ at 2.2 Å, which ranks 0.02 J/m² behind: electron barrier 1.45 eV, hole barrier 3.94 eV, dipole +3.15 eV and work of separation 1.42 J/m², with a bare ionisation energy of 5.69 eV for Gd₂O₃ and Si–O nearest across (its joined cell's furthest atom, of O, moved 0.67 Å)", "another pair of endings ties with the first, in this ranking or in the potential's alone, so its values could have come first"], "bonding": "shortest distance across 1.72 Å (Si–O, the film's atom first); contacts within 1.17 times their covalent radii and 0.7 Å of both atoms' shortest: Si–O 4.9 per nm² at 1.72–1.87 Å, Si–Gd 4.9 per nm² at 2.92–3.43 Å, Ti–Gd 4.9 per nm² at 3.04–3.60 Å", "structure": {"cell_A": [[9.281, 0.0, 0.0], [-3.094, 8.75, 0.0], [0.0, 0.0, 44.8]], "symbols": "Gd O O O Gd Gd O O O Gd O Gd O O Gd Gd O O Gd O Gd O O O Gd Gd O O O Gd O Gd O O Gd Gd O O Gd O Gd O O O Gd Gd O O O Gd O Gd O O Gd Gd O O Gd O Gd O O O Gd Gd O O O Gd O Gd O O Gd Gd O O Gd O Gd O O O Gd Gd O O O Gd O Gd O O Gd Gd O O Gd O Si Si Ti Ti Si Si Si Si Ti Ti Si Si Si Si Ti Ti Si Si Si Si Ti Ti Si Si Si Si Ti Ti Si Si Si Si Ti Ti Si Si Si Si Ti Ti Si Si Si Si Ti Ti Si Si Si Si Ti Ti Si Si Si Si Ti Ti Si Si Si Si Ti Ti Si Si Si Si Ti Ti Si Si", "substrate_atoms": 100, "positions_from_the_learned_potential_A": [[1.77, 5.19, 7.21], [5.5, 8.12, 7.18], [5.23, 0.87, 7.14], [3.97, 5.2, 7.26], [4.45, 2.97, 7.41], [-1.78, 7.34, 7.41], [6.57, 3.3, 7.55], [2.1, 3.13, 7.48], [-0.42, 5.6, 7.37], [7.39, 1.2, 7.56], [-0.76, 8.65, 8.74], [4.45, 6.7, 8.76], [2.08, 6.52, 8.88], [-0.49, 2.3, 9.03], [-1.51, 4.33, 9.0], [1.52, 8.74, 9.06], [6.69, 6.4, 9.17], [4.06, 2.18, 9.41], [1.71, 2.02, 9.34], [6.86, 0.11, 9.41], [-1.33, 7.49, 10.76], [6.68, 3.29, 10.8], [4.11, 5.67, 10.78], [-0.48, 5.33, 10.89], [1.74, 5.74, 10.98], [7.92, 1.39, 10.97], [2.07, 3.52, 11.04], [0.83, 7.92, 11.13], [0.86, 0.79, 11.14], [4.46, 3.44, 11.2], [3.95, 8.74, 12.49], [7.54, 4.51, 12.57], [-2.35, 6.8, 12.58], [3.83, 1.87, 12.71], [4.64, 6.56, 12.81], [1.55, 2.19, 12.81], [-0.74, 2.5, 12.9], [2.35, 6.32, 13.03], [1.74, 8.61, 13.05], [5.33, 4.38, 13.13], [7.93, 0.96, 14.47], [2.24, 3.55, 14.54], [-0.86, 5.19, 14.55], [1.01, 0.88, 14.63], [-1.74, 7.38, 14.7], [4.45, 3.01, 14.7], [0.49, 7.81, 14.77], [5.18, 7.49, 14.86], [5.7, 1.11, 14.87], [1.35, 5.61, 14.94], [5.45, 4.3, 16.28], [1.35, 2.32, 16.36], [8.27, 2.14, 16.37], [2.6, 6.7, 16.5], [4.64, 0.0, 16.6], [-1.55, 4.38, 16.6], [3.58, 2.05, 16.69], [-2.08, 6.61, 16.82], [4.83, 6.43, 16.84], [0.74, 4.45, 16.92], [4.83, 3.14, 18.25], [0.49, 7.64, 18.33], [1.01, 1.26, 18.34], [5.7, 0.94, 18.42], [7.93, 1.37, 18.49], [1.74, 5.74, 18.49], [5.18, 7.87, 18.56], [7.04, 3.56, 18.65], [3.95, 5.2, 18.66], [-1.74, 7.79, 18.73], [0.85, 4.38, 20.04], [4.43, 0.13, 20.11], [3.8, 2.39, 20.09], [6.93, 6.27, 20.34], [1.54, 2.19, 20.32], [4.63, 6.57, 20.33], [2.38, 6.91, 20.38], [8.55, 1.95, 20.54], [-1.34, 4.25, 20.53], [-0.9, 8.75, 20.79], [1.75, 5.39, 21.93], [5.3, 7.89, 22.18], [5.29, 0.88, 22.08], [4.08, 5.28, 22.12], [4.47, 3.08, 22.11], [-1.78, 7.33, 22.3], [6.68, 3.41, 22.21], [2.16, 3.17, 22.3], [-0.49, 5.47, 22.42], [7.52, 1.21, 22.36], [-0.8, 8.68, 24.04], [4.28, 6.73, 23.84], [2.14, 6.89, 23.43], [-0.38, 2.31, 23.57], [-1.44, 4.2, 23.93], [4.63, 0.05, 24.07], [6.49, 6.02, 24.1], [4.11, 2.35, 24.19], [1.64, 2.15, 24.12], [6.92, 0.27, 24.55], [5.21, 8.71, 37.66], [5.48, 1.96, 37.28], [1.35, 0.5, 36.62], [8.03, 2.35, 36.38], [5.92, 3.84, 35.79], [5.39, 8.58, 35.35], [6.66, 1.12, 34.57], [-0.97, 8.71, 34.16], [0.04, 1.43, 33.5], [6.65, 3.32, 33.23], [-2.65, 7.71, 32.61], [7.2, 0.74, 32.25], [5.38, 2.02, 31.41], [0.79, 0.89, 31.05], [7.99, 2.37, 30.42], [5.34, 4.25, 30.15], [5.3, 8.66, 29.5], [5.92, 1.67, 29.07], [-1.07, 8.73, 28.35], [-0.6, 1.85, 27.79], [6.59, 3.4, 27.24], [6.1, 8.12, 27.12], [6.92, 0.8, 26.19], [4.21, 2.78, 25.85], [3.15, 5.8, 37.66], [0.33, 7.79, 37.28], [5.48, 6.34, 36.62], [2.87, 8.18, 36.38], [3.86, 0.92, 35.79], [3.33, 5.66, 35.35], [1.5, 6.96, 34.57], [6.25, 5.8, 34.16], [4.16, 7.27, 33.5], [4.58, 0.4, 33.23], [4.57, 4.79, 32.61], [2.04, 6.58, 32.25], [0.22, 7.86, 31.41], [4.93, 6.74, 31.05], [2.84, 8.21, 30.42], [3.28, 1.33, 30.16], [3.28, 5.74, 29.5], [0.76, 7.45, 29.1], [6.17, 5.88, 28.31], [3.59, 7.71, 27.87], [4.5, 0.38, 27.36], [4.07, 5.16, 27.06], [1.99, 6.6, 26.43], [-0.95, 8.57, 25.86], [1.09, 2.88, 37.66], [7.54, 4.88, 37.28], [3.42, 3.42, 36.62], [0.81, 5.26, 36.38], [-1.3, 6.76, 35.79], [1.27, 2.75, 35.35], [-0.56, 4.04, 34.57], [4.18, 2.88, 34.16], [2.1, 4.35, 33.5], [-0.57, 6.24, 33.23], [2.51, 1.87, 32.61], [-0.02, 3.66, 32.25], [7.44, 4.94, 31.41], [2.86, 3.81, 31.04], [0.78, 5.28, 30.43], [-1.89, 7.16, 30.16], [1.16, 2.79, 29.52], [-1.31, 4.57, 29.07], [4.11, 2.94, 28.31], [1.57, 4.75, 27.95], [-0.56, 6.24, 27.27], [1.98, 2.21, 27.18], [0.05, 3.75, 26.42], [6.34, 5.88, 25.84]], "relaxed_positions_A": [[1.77, 5.19, 7.21], [5.5, 8.12, 7.18], [5.23, 0.87, 7.14], [3.97, 5.2, 7.26], [4.45, 2.97, 7.41], [-1.78, 7.34, 7.41], [6.57, 3.3, 7.55], [2.1, 3.13, 7.48], [-0.42, 5.6, 7.37], [7.39, 1.2, 7.56], [-0.76, 8.65, 8.74], [4.45, 6.7, 8.76], [2.08, 6.52, 8.88], [-0.49, 2.3, 9.03], [-1.51, 4.33, 9.0], [1.52, 8.74, 9.06], [6.69, 6.4, 9.17], [4.06, 2.18, 9.41], [1.71, 2.02, 9.34], [6.86, 0.11, 9.41], [-1.33, 7.49, 10.76], [6.68, 3.29, 10.8], [4.11, 5.67, 10.78], [-0.48, 5.33, 10.89], [1.74, 5.74, 10.98], [7.92, 1.39, 10.97], [2.07, 3.52, 11.04], [0.83, 7.92, 11.13], [0.86, 0.79, 11.14], [4.46, 3.44, 11.2], [3.95, 8.74, 12.49], [7.54, 4.51, 12.57], [-2.35, 6.8, 12.58], [3.83, 1.87, 12.71], [4.64, 6.56, 12.81], [1.55, 2.19, 12.81], [-0.74, 2.5, 12.9], [2.35, 6.32, 13.03], [1.74, 8.61, 13.05], [5.33, 4.38, 13.13], [7.93, 0.96, 14.47], [2.24, 3.55, 14.54], [-0.86, 5.19, 14.55], [1.01, 0.88, 14.63], [-1.74, 7.38, 14.7], [4.45, 3.01, 14.7], [0.49, 7.81, 14.77], [5.18, 7.49, 14.86], [5.7, 1.11, 14.87], [1.35, 5.61, 14.94], [5.45, 4.3, 16.28], [1.35, 2.32, 16.36], [8.27, 2.14, 16.37], [2.6, 6.7, 16.5], [4.64, 0.0, 16.6], [-1.55, 4.38, 16.6], [3.58, 2.05, 16.69], [-2.08, 6.61, 16.82], [4.83, 6.43, 16.84], [0.74, 4.45, 16.92], [4.83, 3.14, 18.25], [0.49, 7.64, 18.33], [1.01, 1.26, 18.34], [5.7, 0.94, 18.42], [7.93, 1.37, 18.49], [1.74, 5.74, 18.49], [5.18, 7.87, 18.56], [7.04, 3.56, 18.65], [3.95, 5.2, 18.66], [-1.74, 7.79, 18.73], [0.84, 4.37, 20.05], [4.43, 0.14, 20.17], [3.8, 2.41, 20.12], [6.94, 6.28, 20.36], [1.52, 2.18, 20.41], [4.64, 6.58, 20.4], [2.38, 6.9, 20.4], [8.52, 1.92, 20.57], [-1.35, 4.25, 20.6], [-0.88, 8.74, 20.82], [1.75, 5.39, 21.99], [5.31, 7.88, 22.25], [5.27, 0.88, 22.16], [4.09, 5.29, 22.2], [4.47, 3.08, 22.19], [-1.76, 7.35, 22.41], [6.69, 3.42, 22.3], [2.17, 3.17, 22.37], [-0.49, 5.47, 22.48], [7.52, 1.19, 22.46], [-0.82, 8.7, 24.15], [4.29, 6.73, 23.99], [2.16, 6.94, 23.45], [-0.33, 2.33, 23.6], [-1.44, 4.21, 24.05], [4.63, 0.08, 24.23], [6.53, 6.09, 24.22], [4.16, 2.41, 24.31], [1.67, 2.19, 24.29], [6.96, 0.28, 24.68], [5.26, 8.69, 37.82], [5.53, 1.94, 37.44], [1.4, 0.48, 36.78], [8.07, 2.32, 36.54], [5.96, 3.81, 35.95], [5.44, 8.56, 35.51], [6.7, 1.1, 34.73], [-0.93, 8.69, 34.32], [0.08, 1.41, 33.66], [6.69, 3.29, 33.39], [-2.6, 7.68, 32.77], [7.24, 0.72, 32.4], [5.42, 2.0, 31.57], [0.82, 0.87, 31.18], [8.0, 2.37, 30.55], [5.37, 4.23, 30.26], [5.31, 8.66, 29.61], [5.92, 1.67, 29.21], [-1.07, 8.74, 28.48], [-0.6, 1.84, 27.84], [6.59, 3.42, 27.33], [6.09, 8.11, 27.24], [6.89, 0.86, 26.32], [4.27, 2.79, 25.98], [3.19, 5.77, 37.82], [0.37, 7.77, 37.44], [5.52, 6.31, 36.78], [2.91, 8.15, 36.54], [3.9, 0.9, 35.95], [3.37, 5.64, 35.51], [1.54, 6.93, 34.73], [6.29, 5.77, 34.32], [4.2, 7.24, 33.66], [4.63, 0.38, 33.39], [4.62, 4.77, 32.77], [2.08, 6.55, 32.4], [0.27, 7.83, 31.57], [4.96, 6.72, 31.17], [2.85, 8.2, 30.55], [3.31, 1.31, 30.28], [3.29, 5.74, 29.64], [0.75, 7.46, 29.25], [6.17, 5.87, 28.43], [3.58, 7.72, 27.94], [4.49, 0.4, 27.48], [4.05, 5.18, 27.18], [1.97, 6.59, 26.52], [-0.94, 8.58, 26.02], [1.13, 2.85, 37.82], [7.59, 4.85, 37.44], [3.46, 3.39, 36.78], [0.85, 5.24, 36.54], [-1.26, 6.73, 35.95], [1.31, 2.72, 35.51], [-0.52, 4.02, 34.73], [4.23, 2.85, 34.32], [2.14, 4.32, 33.66], [-0.53, 6.21, 33.39], [2.55, 1.85, 32.77], [0.02, 3.64, 32.4], [7.49, 4.92, 31.57], [2.9, 3.79, 31.17], [0.8, 5.28, 30.56], [-1.86, 7.14, 30.29], [1.18, 2.79, 29.66], [-1.32, 4.58, 29.22], [4.13, 2.93, 28.41], [1.56, 4.76, 28.05], [-0.59, 6.27, 27.4], [1.98, 2.22, 27.31], [0.03, 3.77, 26.53], [6.38, 5.86, 25.99]], "largest_force_eV_per_A": 0.008}, "run_times": ["structure search with the learned potential PET-MAD and D3 (172 atoms): 362 s on 16 vCPUs (Intel Xeon).", "r²SCAN+rVV10 potentials and edges of a bulk crystal in our DFT code (40 atoms): 15 s on 16 vCPUs (AMD EPYC).", "HSE06 band edges of a bulk crystal in our DFT code (40 atoms): 206 s on 60 vCPUs (AMD EPYC).", "r²SCAN+rVV10 relaxation of a slab in our DFT code, 4 runs (100 to 172 atoms): 170 to 3,923 s each on 16 vCPUs (AMD EPYC).", "r²SCAN+rVV10 single point of a slab in our DFT code, 4 runs (100 to 172 atoms): 370 to 2,810 s each on 16 vCPUs (AMD EPYC, Intel Xeon).", "r²SCAN+rVV10 relaxation of a slab in our DFT code (72 atoms): 45 s on 16 vCPUs (AMD EPYC).", "r²SCAN+rVV10 single point of a slab in our DFT code (72 atoms): 55 s on 16 vCPUs (AMD EPYC)."]}